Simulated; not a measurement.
{"series": "Single impacts of Ar at 35 eV on amorphous Si₃N₄, along the normal, aimed at point 1 of an evenly scattered sequence", "what_changes": "the surface's ending or coverage, and with it the atoms at the aim", "about": "These values are gathered from the members' own records, and the series may have further members that aren't given here. A pair of members is compared in the methods that have both. The methods disagree on it if two put it in opposite orders, each by more than any stated margin, and it's otherwise too close to tell if one is within that margin. Signs are counted likewise. A percentage is null where the mean size is within the margin. Agreement between methods doesn't show that they're right.", "quantities": [{"quantity": "the share of its energy that the projectile takes away, in %", "methods_and_checks": ["Each value is from one trajectory of a neutral atom into a slab at rest, by Born–Oppenheimer dynamics in VASP in the functional that is named. It hasn't been checked against measurements. The periodic cells are small, which can change what leaves and the damage. Such cells were tested against much larger ones with Ar, on a learned potential. Where either cell lost an atom off its top, both lost as many in about 70%. The counts of broken bonds differed by 28% of their mean. Bonds are judged by distance."], "members": [{"member": "a rearranged form of amorphous Si₃N₄ with F and NH", "note": "In r²SCAN: The Ar is reflected, and keeps 2.66 eV (7.6% of its energy). Nothing else leaves within 354 fs. Once relaxed, atoms of the slab that have moved by over 1 Å: 3 H (the deepest began 0.7 Å beneath the host's top), of which 2 took a like atom's place (1 with no change of bonds, as when a group turns). The furthest move is 4.01 Å. Bonds between its remaining atoms that are broken: 1 N–H. New ones: 1 N–H (1.02 Å). Its own record lists a doubt.", "r²SCAN": 7.6}, {"member": "a rearranged form of amorphous Si₃N₄ with NH₂ and NH", "note": "In r²SCAN: The Ar is reflected, and keeps 3.06 eV (8.7% of its energy). Nothing else leaves within 326 fs. No bond is left broken or new. Its own record lists a doubt.", "r²SCAN": 8.7}]}, {"quantity": "the projectile's greatest depth beneath the top layer of Si atoms, in Å", "methods_and_checks": ["Each value is from one trajectory of a neutral atom into a slab at rest, by Born–Oppenheimer dynamics in VASP in the functional that is named. It hasn't been checked against measurements. That layer's height is the one above which the slab at rest has about one such atom per 30 Å²."], "members": [{"member": "a rearranged form of amorphous Si₃N₄ with F and NH", "note": "Its highest Si, which is bonded to 3 N and 1 F, lies 0.5 Å above that layer, and its highest atom of any kind 2.0 Å. Its own record lists a doubt.", "r²SCAN": -0.95}, {"member": "a rearranged form of amorphous Si₃N₄ with NH₂ and NH", "note": "Its highest Si, which is bonded to 4 N, lies 1.3 Å above that layer, and its highest atom of any kind 3.6 Å. Its own record lists a doubt.", "r²SCAN": 1.49}]}, {"quantity": "the greatest kinetic energy of any of the slab's atoms, in eV", "methods_and_checks": ["Each value is from one trajectory of a neutral atom into a slab at rest, by Born–Oppenheimer dynamics in VASP in the functional that is named. It hasn't been checked against measurements."], "members": [{"member": "a rearranged form of amorphous Si₃N₄ with F and NH", "note": "Its own record lists a doubt.", "r²SCAN": 5.22}, {"member": "a rearranged form of amorphous Si₃N₄ with NH₂ and NH", "note": "Its own record lists a doubt.", "r²SCAN": 6.99}]}, {"quantity": "the potential energy at the step with the greatest force on the projectile, in eV", "methods_and_checks": ["Single points in VASP on structures from one r²SCAN trajectory for each member, counted from the slab at rest and the projectile far away. All the methods share those structures, and what an impact leaves is partly chance, so their agreement doesn't make a jump between members a trend. No such energy has been checked against a measurement."], "members": [{"member": "a rearranged form of amorphous Si₃N₄ with F and NH", "note": "Its own record lists a doubt.", "r²SCAN": 15.92, "r²SCAN+rVV10": 15.74, "PBEsol": 15.14, "RPBE": 16.54}, {"member": "a rearranged form of amorphous Si₃N₄ with NH₂ and NH", "note": "Its own record lists a doubt.", "r²SCAN": 14.5, "r²SCAN+rVV10": 14.26, "PBEsol": 13.59, "RPBE": 15.21}], "agreement": {"margin": 0.2, "all methods": {"on_each_member's_sign": {"agree": 2, "disagree": 0}, "on_each_pair's_order": {"agree": 1, "disagree": 0}}, "r²SCAN+rVV10 against r²SCAN": {"on_each_member's_sign": {"agree": 2, "disagree": 0}, "on_each_pair's_order": {"agree": 1, "disagree": 0}, "mean_difference": -0.21, "mean_absolute_difference_as_percent_of_the_mean_size": 1.4, "mean_absolute_difference_in_changes_between_members_as_percent_of_their_mean_size": 4.2}, "PBEsol against r²SCAN": {"on_each_member's_sign": {"agree": 2, "disagree": 0}, "on_each_pair's_order": {"agree": 1, "disagree": 0}, "mean_difference": -0.845, "mean_absolute_difference_as_percent_of_the_mean_size": 5.6, "mean_absolute_difference_in_changes_between_members_as_percent_of_their_mean_size": 9.2}, "RPBE against r²SCAN": {"on_each_member's_sign": {"agree": 2, "disagree": 0}, "on_each_pair's_order": {"agree": 1, "disagree": 0}, "mean_difference": 0.665, "mean_absolute_difference_as_percent_of_the_mean_size": 4.4, "mean_absolute_difference_in_changes_between_members_as_percent_of_their_mean_size": 6.3}}}]}